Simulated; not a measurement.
{"formula": "Cu2Au6Al", "space_group": "Fmmm", "property": "pair of antisites", "of": {"defect": "Al and Cu on each other's sites", "charge": 0}, "method": {"name": "r²SCAN supercell, relaxed in a fixed cell", "program": "dft", "known_error": "It wasn't checked against measurement; in our tests larger cells changed it by up to 0.52 eV, and may change it by more where the two atoms aren't neighbours or leave their sites."}, "notes": ["Two nearby atoms of unlike elements, from among Al, Au and Cu, were exchanged in a supercell of 54 atoms that repeats every 9.3 Å, and all atoms were relaxed in the fixed cell.", "An element's sites are numbered in the order in which the structure lists them.", "The values leave out spin–orbit coupling."], "caution": "The crystal's structure or ground state is in some doubt; see the notes after the results.", "structure": {"cell": {"a": 4.151, "b": 11.223, "c": 12.244}, "sites": [["Cu", "8i", 0, 0, 0.3293], ["Au", "8h", 0, 0.3502, 0], ["Au", "16m", 0, 0.1548, 0.1655], ["Al", "4a", 0, 0, 0]], "relaxed_in": "r²SCAN", "starting_structure": "a guess, made by putting other elements into another crystal's structure, and relaxing or resizing it with learned potentials"}, "values": {"energy_to_exchange_two_nearby_atoms_eV": 0.07}, "ground_state": {"method": "r²SCAN", "program": "dft", "energy_above_hull_meV_per_atom": 0, "magnetic_order": "none"}, "notes_on_the_results": {"notes": ["The cheapest pair is Al–Cu (2.95 Å), whose exchange takes 0.07 eV.", "The mean distance to the atoms that were nearest to each site goes from 2.76 to 2.76 Å with Cu on Al's site (1 Al, 3 Cu and 8 Au, which end at 2.67 to 2.94 Å) and from 2.76 to 2.76 Å with Al on Cu's site (3 Cu, 8 Au and 1 Al, which end at 2.64 to 3.07 Å).", "A learned potential (PET-OMat) gave DFT its first guesses, and found no other low minimum by pushing the atoms around this pair, leaving aside any in which it goes back. Also relaxed: Au1–Cu (2.68 Å), 0.27 eV higher; Au2–Cu (2.71 Å), 0.36 eV higher; Au2–Cu (2.65 Å), 0.37 eV higher; Al–Au2 (2.67 Å), 0.45 eV higher; Al–Au1 (2.67 Å), 0.54 eV higher. That comparison is only on the relaxation's coarser k-points.", "The remaining notes are on the crystal's structure and ground state.", "Learned potentials relaxed some other structures of this formula and put them higher, and DFT didn't calculate them, so one may still be lower."]}, "run_times": {"this_property": ["The learned potential PET-OMat, relaxations of a supercell with an antisite pair (54 atoms, 6 defect positions): 25 s on 16 vCPUs (AMD EPYC).", "r²SCAN relaxation in a fixed cell, 7 runs (54 atoms, 24 k-points): from 63 s to 3.2 min (both of those: 4 steps) on 16 vCPUs (Intel Xeon), summing to 13 min.", "r²SCAN single point, 14 runs: from 55 s to 5.9 min (both of those: 54 atoms, 24 k-points, spin-polarised) on 16 vCPUs, summing to 44 min.", "r²SCAN single point (9 atoms, 144 k-points): 55 s on 4 vCPUs (Intel Xeon).", "Together these used 16 vCPU-hours.", "Its runs, timed or not, include those on the perfect crystal."]}}